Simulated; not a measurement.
{"series": "Paramagnetic Mn on a site of a group-IV crystal, at the charge +1, with S = 1", "what_changes": "the host or the site, and with them perhaps the atom that holds the spin", "about": "These values are gathered from the members' own records, and the series may have further members that aren't given here. A pair of members is compared in the methods that have both. The methods disagree on it if two put it in opposite orders, each by more than any stated margin, and it's otherwise too close to tell if one is within that margin. Signs are counted likewise. A percentage is null where the mean size is within the margin. Agreement between methods doesn't show that they're right.", "quantities": [{"quantity": "the isotropic hyperfine coupling of ⁵⁵Mn, in MHz", "methods_and_checks": ["These are calculated by DFT in VASP, in HSE06, a dielectric-dependent PBE0, r²SCAN and PBEsol, all at HSE06's static structure, with no spin–orbit coupling. Even in the hybrids, a small isotropic part can be off by tens of per cent or more for that reason, as each record's tests on radicals show. Each cell has one k-point. For the same spin density a coupling goes as 1/S. Against measured couplings, HSE06's median error in size was 7% for nuclei other than transition-metal guests' own, which passed our check, and 39% for those, which missed it: d³ and d⁵ ions were too small, and the d⁷ and d⁸ ions of Co, Ni and Cu too large."], "members": [{"member": "Mn_C(+1) in diamond", "HSE06": -17.5, "DD-PBE0": -24.8, "PBEsol": -38.9}, {"member": "Mn_Si(+1) in 3C-SiC", "note": "has opposed spins; its own record has a further note", "HSE06": -65.5, "DD-PBE0": -70.7, "PBEsol": -75.6}, {"member": "Mn_Si(+1) in 4H-SiC", "note": "on the hexagonal site of Si; has opposed spins", "HSE06": -66.7, "DD-PBE0": -70.5, "PBEsol": -75.7}, {"member": "Mn_Si(+1) in SiGe, ordered as zinc blende (the real alloy is random)", "note": "has opposed spins. In PBEsol this coupling differs between the one k-point and a mesh by 12% of the larger.", "HSE06": -65.0, "DD-PBE0": -54.4, "PBEsol": -53.8}, {"member": "Mn_Si(+1) in silicon", "note": "has opposed spins", "HSE06": -44.3, "DD-PBE0": -39.3, "PBEsol": -44.3}]}, {"quantity": "the net spin in the space that is nearer to the guest than to any other atom, in electrons", "methods_and_checks": ["These are calculated by DFT in VASP, in HSE06, a dielectric-dependent PBE0, r²SCAN and PBEsol, all at HSE06's static structure, with no spin–orbit coupling. Even in the hybrids, a small isotropic part can be off by tens of per cent or more for that reason, as each record's tests on radicals show. Each cell has one k-point. For the same spin density a coupling goes as 1/S. Against measured couplings, HSE06's median error in size was 7% for nuclei other than transition-metal guests' own, which passed our check, and 39% for those, which missed it: d³ and d⁵ ions were too small, and the d⁷ and d⁸ ions of Co, Ni and Cu too large."], "members": [{"member": "Mn_C(+1) in diamond", "HSE06": 2.262, "DD-PBE0": 2.147, "r²SCAN": 2.058, "PBEsol": 1.943}, {"member": "Mn_Si(+1) in 3C-SiC", "note": "has opposed spins; its own record has a further note", "HSE06": 2.759, "DD-PBE0": 2.444, "r²SCAN": 2.335, "PBEsol": 2.04}, {"member": "Mn_Si(+1) in 4H-SiC", "note": "on the hexagonal site of Si; has opposed spins", "HSE06": 2.759, "DD-PBE0": 2.436, "r²SCAN": 2.329, "PBEsol": 2.035}, {"member": "Mn_Si(+1) in SiGe, ordered as zinc blende (the real alloy is random)", "note": "has opposed spins", "HSE06": 4.193, "DD-PBE0": 3.815, "r²SCAN": 3.928, "PBEsol": 3.494}, {"member": "Mn_Si(+1) in silicon", "note": "has opposed spins", "HSE06": 4.027, "DD-PBE0": 3.622, "r²SCAN": 3.701, "PBEsol": 3.234}], "agreement": {"margin": 0.02, "all methods": {"on_each_member's_sign": {"agree": 5, "disagree": 0}, "on_each_pair's_order": {"agree": 9, "disagree": 0, "too_close_to_tell": 1}}, "DD-PBE0 against HSE06": {"on_each_member's_sign": {"agree": 5, "disagree": 0}, "on_each_pair's_order": {"agree": 9, "disagree": 0, "too_close_to_tell": 1}, "mean_difference": -0.307, "mean_absolute_difference_as_percent_of_the_mean_size": 9.6, "mean_absolute_difference_in_changes_between_members_as_percent_of_their_mean_size": 12.5}, "r²SCAN against HSE06": {"on_each_member's_sign": {"agree": 5, "disagree": 0}, "on_each_pair's_order": {"agree": 9, "disagree": 0, "too_close_to_tell": 1}, "mean_difference": -0.33, "mean_absolute_difference_as_percent_of_the_mean_size": 10.3, "mean_absolute_difference_in_changes_between_members_as_percent_of_their_mean_size": 11.9}, "PBEsol against HSE06": {"on_each_member's_sign": {"agree": 5, "disagree": 0}, "on_each_pair's_order": {"agree": 9, "disagree": 0, "too_close_to_tell": 1}, "mean_difference": -0.651, "mean_absolute_difference_as_percent_of_the_mean_size": 20.3, "mean_absolute_difference_in_changes_between_members_as_percent_of_their_mean_size": 19.0}}}]}